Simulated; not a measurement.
{"series": "Adsorption of aldehydes and ketones on bare monoclinic WO₃(001)", "what_changes": "the groups on the carbonyl", "about": "These values are gathered from the members' own records, and the series may have further members that aren't given here. A pair of members is compared in the methods that have both. The methods disagree on it if two put it in opposite orders, each by more than any stated margin, and it's otherwise too close to tell if one is within that margin. Signs are counted likewise. A percentage is null where the mean size is within the margin. Agreement between methods doesn't show that they're right.", "quantities": [{"quantity": "adsorption energy, in eV", "methods_and_checks": ["Plane-wave PAW DFT, with one adsorbate in a periodic slab's cell. A learned potential proposed the poses, r²SCAN+rVV10 relaxed the best, and the other functionals took its lowest structure, which they relaxed again on metals and left as it was elsewhere, so another form may be lower in them. Each value is for the lowest structure found in which the adsorbate stays whole, counted from the clean slab and the free adsorbate, and is negative for binding. A member that reacted in every start, or in effect in its lowest structure, is missing. Reactions weren't searched for and no barrier was calculated, so a member with no remark on a lower product may be only metastable too. Members can also differ in their cell, as each one's coverage shows, and unlike surfaces in their slab's thickness and in how fully they're ended."], "members": [{"member": "MeCHO", "note": "0.9 per nm²; O bonded to the surface's W at 2.26 Å", "r²SCAN+rVV10": -1.31, "rev-vdW-DF2": -1.1, "RPBE-D3": -0.79, "HSE06-D3": -1.07, "ωB97M-V": -1.27}, {"member": "acetone", "note": "0.9 per nm²; O bonded to the surface's W at 2.24 Å", "r²SCAN+rVV10": -1.4, "rev-vdW-DF2": -1.18, "RPBE-D3": -0.89, "HSE06-D3": -1.19, "ωB97M-V": -1.38}, {"member": "butanal", "note": "0.9 per nm²; O bonded to the surface's W at 2.26 Å", "r²SCAN+rVV10": -1.42, "rev-vdW-DF2": -1.2, "RPBE-D3": -0.92, "HSE06-D3": -1.21, "ωB97M-V": -1.39}, {"member": "benzaldehyde", "note": "0.9 per nm²; O bonded to the surface's W at 2.24 Å", "r²SCAN+rVV10": -1.42, "rev-vdW-DF2": -1.2, "RPBE-D3": -0.93, "HSE06-D3": -1.23, "ωB97M-V": -1.38}], "agreement": {"margin": 0.05, "all methods": {"on_each_member's_sign": {"agree": 4, "disagree": 0}, "on_each_pair's_order": {"agree": 3, "disagree": 0, "too_close_to_tell": 3}}, "rev-vdW-DF2 against r²SCAN+rVV10": {"on_each_member's_sign": {"agree": 4, "disagree": 0}, "on_each_pair's_order": {"agree": 3, "disagree": 0, "too_close_to_tell": 3}, "mean_difference": 0.217, "mean_absolute_difference_as_percent_of_the_mean_size": 15.7, "mean_absolute_difference_in_changes_between_members_as_percent_of_their_mean_size": 8.6}, "RPBE-D3 against r²SCAN+rVV10": {"on_each_member's_sign": {"agree": 4, "disagree": 0}, "on_each_pair's_order": {"agree": 3, "disagree": 0, "too_close_to_tell": 3}, "mean_difference": 0.505, "mean_absolute_difference_as_percent_of_the_mean_size": 36.4, "mean_absolute_difference_in_changes_between_members_as_percent_of_their_mean_size": 28.6}, "HSE06-D3 against r²SCAN+rVV10": {"on_each_member's_sign": {"agree": 4, "disagree": 0}, "on_each_pair's_order": {"agree": 3, "disagree": 0, "too_close_to_tell": 3}, "mean_difference": 0.212, "mean_absolute_difference_as_percent_of_the_mean_size": 15.3, "mean_absolute_difference_in_changes_between_members_as_percent_of_their_mean_size": 42.9}, "ωB97M-V against r²SCAN+rVV10": {"on_each_member's_sign": {"agree": 4, "disagree": 0}, "on_each_pair's_order": {"agree": 3, "disagree": 0, "too_close_to_tell": 3}, "mean_difference": 0.0325, "mean_absolute_difference_as_percent_of_the_mean_size": 2.3, "mean_absolute_difference_in_changes_between_members_as_percent_of_their_mean_size": 20.0}}}]}